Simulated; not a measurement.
{"material": "Pa-3 PdAs₂(100) on I-42d AgGaSe₂(101)", "family": "metals on semiconductors and insulators", "design": {"substrate": "AgGaSe2", "film": "PdAs2", "fit": 1}, "method": "One abrupt interface between two stoichiometric slabs in vacuum, at 0 K, with the film strained to the substrate. Indices are on the axes of each space group's standard setting. Each crystal was relaxed beforehand in r²SCAN+rVV10 in VASP. The learned potential PET-MAD ranked its faces and endings, and with D3 chose the arrangement, and but for magnetic metals and some other magnets set the film's thinning and inner displacements and each slab's far face, which DFT holds as they are. r²SCAN+rVV10 in our DFT code (PAW, 480 eV, dipole correction) relaxed up to 6 Å on each side of the interface, and the same atoms of each slab alone, for up to three pairs of endings. The values are those of the pair with the highest work of separation less the cost of its two cuts, which is the potential's less what the bare slabs gain in DFT. Band edges are those of the unstrained bulk crystals in HSE06, plus any spin–orbit shift from r²SCAN in VASP, lined up by the atoms' potentials in each slab's middle, and followed to the interface along any field there.", "check_against_measurements": {"summary": "The barriers were compared with published measurements on 249 pairs, whatever face was measured and with a pair's two barriers related by its measured gap, and were 0.45 eV off for electrons and 0.53 for holes (root mean square), with the largest misses on wide gaps. Their differences between two substrates under one metal beat predicting none, though for electrons only narrowly without the gaps of over 5 eV, but those between two metals on one substrate didn't: they were 0.44 eV off against 0.38, though 70% of those measured at 0.2 eV or more had the right sign. The works were compared with those of 62 pairs, mostly from liquid drops on ceramics or glass and then raised by 28% (the median by which the solid metals' calculated surface energies exceed their liquids' measured surface tensions), and were 0.76 J/m² too high on average, most of all on nitrides, SiC and diamond, and their differences were worse than predicting none (1.04 against 0.54 J/m²). The dipole is unchecked. Where two metals' barriers were calculated to differ by 0.65 eV or more, the measured difference was typically a third of that, so a ranking of metals is the calculation's, and may not hold in real contacts. The 25 electron barriers that were calculated at 0.6 eV or less, with 1.5 eV or more for holes, were 0.5 eV too low on average. About a fifth of the library was added after this comparison: most of its magnets, ordered alloys and semimetals, every crystal of over 24 atoms, and those with Pr, Nd or a noble gas. Eleven electron barriers with those metals, seven of them Cr's, were then 0.77 eV off, or 0.43 without Cr on BN, which was 2.2 eV too low. Three more were stopped unfinished.", "properties": {"electron barrier": {"bar": "missed, with an error in a change of substrate of 0.63 eV, against a bar of 0.40 and 1.31 for predicting no change", "least_change_taken_as_resolved": "0.65 eV"}, "hole barrier": {"bar": "missed, with an error in a change of substrate of 0.80 eV, against a bar of 0.40 and 1.71 for predicting no change", "least_change_taken_as_resolved": "0.8 eV"}}, "failed": {"a barrier's change between two metals on one substrate": "an error of 0.44 eV, against a bar of 0.40 and 0.38 for predicting no change", "work of separation": "an error in a change of 1.04 J/m², against a bar of 0.45 and 0.54 for predicting no change"}}, "known_limit": "Against measurements of liquid metals on crystals with a gap, this method's works of separation did worse than predicting no change. They are those of ideal, clean faces, and can be many times the measured ones, above all on diamond, SiC and nitrides. Our DFT code often warns that a k-mesh, which is shifted off Γ, lacks the crystal's symmetry. For 107 bulk crystals with that warning, the HSE06 gaps were within 0.1 eV of VASP's. Its effect on the slabs is untested.", "warnings": ["Nothing tests how far the two crystals would react in time, or whether this interface could be grown. Other faces, endings or oxygen contents can give very different values."], "caution": "Some of these results are doubtful; see the notes after them.", "substrate": {"formula": "AgGaSe2", "space_group": "I-42d", "lattice_lengths_A": [5.982, 5.982, 10.955], "face": "(101)", "cells_in_the_ending": 1, "outer_planes_before_relaxing": "Ag, Se at 0.7 Å, Ag at 1.3 Å, Se at 2.1 Å", "on_the_relaxed_bare_face": "each element's outermost atom lies at a depth of 0.0 Å for Se, 0.5 Å for Ag and 2.2 Å for Ga", "hse06_gap_eV": 1.39, "r2scan_rvv10_gap_without_spin_orbit_coupling_eV": 0.83, "spin_orbit_coupling_included": true, "bare_ionisation_energy_eV": 5.78, "bare_electron_affinity_eV": 4.39}, "film": {"formula": "PdAs2", "space_group": "Pa-3", "lattice_lengths_A": [6.01, 6.01, 6.01], "face": "(100)", "cells_in_the_ending": 1, "outer_planes_before_relaxing": "As₂, Pd₂ at 0.7 Å, As₂ at 1.4 Å", "on_the_relaxed_bare_face": "each element's outermost atom lies at a depth of 0.0 Å for As and 0.7 Å for Pd", "note": "The lattice lengths are the unstrained crystal's, and the bare levels the strained film's.", "bare_work_function_eV": 5.1}, "fit": "2 cells of PdAs₂(100) on 2 of AgGaSe₂(101), with [010] along [010], in 74.7 Å² and 128 atoms; the film is strained by +3.8% and −0.5% in the plane and −0.8% along its normal", "values": {"electron_barrier_eV": 0.44, "hole_barrier_eV": 0.95, "work_of_separation_J_per_m2": 0.8, "shortest_distance_across_A": 2.43, "interface_dipole_eV": 0.27}, "standard_errors": {}, "definitions": {"electron_barrier_eV": "The substrate's conduction edge less the Fermi level.", "hole_barrier_eV": "The Fermi level less the substrate's valence edge.", "work_of_separation_J_per_m2": "The energy to part the interface into two relaxed slabs, with the film still strained.", "shortest_distance_across_A": "The shortest distance between an atom of the substrate and one of the film.", "interface_dipole_eV": "How far joining raises the film's levels against the substrate's, from where a common vacuum level puts them."}, "search": ["the learned potential PET-MAD, with D3's dispersion, relaxed 32 placings of 2 pairs of endings, and has a work of separation of 0.95 J/m² for this one", "AgGaSe₂ ends, before relaxing and in one cell of its face, in Ag, Se at 0.7 Å, Ag at 1.3 Å, Se at 2.1 Å", "PdAs₂ ends, before relaxing and in one cell of its face, in As₂, Pd₂ at 0.7 Å, As₂ at 1.4 Å"], "other_endings": ["in the same DFT with AgGaSe₂ ending in Se, Ga at 0.5 Å, Se at 1.2 Å, Ga at 1.8 Å, which ranks 0.12 J/m² behind: electron barrier 0.78 eV, hole barrier 0.60 eV, dipole −0.28 eV and work of separation 0.68 J/m², with a bare ionisation energy of 5.99 eV for AgGaSe₂ and As–Se nearest across (its joined cell's furthest atom, of Se, moved 0.76 Å)"], "bonding": "shortest distance across 2.43 Å (As–Se, the film's atom first); contacts within 1.17 times their covalent radii and 0.7 Å of both atoms' shortest: As–Se 1.3 per nm² at 2.43 Å, As–Ag 10.7 per nm² at 2.66–3.07 Å, Pd–Se 1.3 per nm² at 2.73 Å, Pd–Ag 6.7 per nm² at 2.85–3.16 Å", "structure": {"cell_A": [[5.982, 0.0, 0.0], [0.0, 12.482, 0.0], [0.0, 0.0, 50.4]], "symbols": "Se Ga Se Ga Se Ag Se Ag Se Ga Se Ga Se Ag Se Ag Se Ga Se Ga Se Ag Se Ag Se Ga Se Ga Se Ag Se Ag Se Ga Se Ga Se Ag Se Ag Se Ga Se Ga Se Ag Se Ag Se Ga Se Ga Se Ag Se Ag Se Ga Se Ga Se Ag Se Ag Se Ga Se Ga Se Ag Se Ag Se Ga Se Ga Se Ag Se Ag As As Pd Pd As As As As Pd Pd As As As As Pd Pd As As As As Pd Pd As As As As Pd Pd As As As As Pd Pd As As As As Pd Pd As As As As Pd Pd As As", "substrate_atoms": 80, "positions_from_the_learned_potential_A": [[4.58, 3.97, 6.91], [5.63, 5.73, 7.99], [1.62, 1.6, 7.73], [2.99, 3.38, 8.58], [1.63, 5.36, 9.21], [0.16, 1.22, 9.88], [4.27, 2.93, 10.6], [5.98, 4.85, 11.22], [1.5, 0.62, 12.08], [2.99, 2.45, 12.57], [1.68, 4.37, 13.23], [5.98, 0.05, 13.88], [4.49, 1.88, 14.38], [5.98, 3.88, 15.2], [4.3, 5.8, 15.85], [2.99, 1.48, 16.51], [1.5, 3.49, 17.33], [2.99, 5.32, 17.82], [4.67, 0.99, 18.48], [5.98, 2.91, 19.13], [4.49, 4.74, 19.63], [2.99, 0.51, 20.44], [1.31, 2.43, 21.1], [2.99, 4.34, 21.76], [4.49, 0.11, 22.58], [5.98, 1.94, 23.07], [4.67, 3.86, 23.73], [5.98, 5.78, 24.38], [1.5, 1.37, 24.88], [2.99, 3.37, 25.69], [1.31, 5.29, 26.35], [0.07, 0.89, 27.03], [4.55, 2.92, 27.78], [0.04, 4.77, 28.33], [1.65, 0.37, 29.04], [3.06, 2.32, 29.59], [1.71, 4.29, 30.07], [0.51, 12.23, 31.36], [3.95, 1.42, 31.61], [0.02, 2.86, 31.25], [1.59, 10.21, 6.91], [2.64, 11.97, 7.99], [4.61, 7.84, 7.73], [0.0, 9.62, 8.58], [4.63, 11.6, 9.21], [3.15, 7.46, 9.88], [1.28, 9.18, 10.6], [2.99, 11.09, 11.22], [4.49, 6.86, 12.08], [5.98, 8.69, 12.57], [4.67, 10.61, 13.23], [2.99, 6.29, 13.88], [1.5, 8.12, 14.38], [2.99, 10.12, 15.2], [1.31, 12.04, 15.85], [5.98, 7.72, 16.51], [4.49, 9.73, 17.33], [5.98, 11.56, 17.82], [1.68, 7.23, 18.48], [2.99, 9.15, 19.13], [1.5, 10.98, 19.63], [5.98, 6.75, 20.44], [4.3, 8.67, 21.1], [5.98, 10.59, 21.76], [1.5, 6.35, 22.58], [2.99, 8.18, 23.07], [1.68, 10.1, 23.73], [2.99, 12.02, 24.38], [4.49, 7.61, 24.88], [5.98, 9.62, 25.69], [4.3, 11.53, 26.35], [3.17, 7.05, 27.09], [1.57, 9.08, 27.71], [2.99, 10.96, 28.28], [4.65, 6.58, 29.21], [0.03, 8.55, 29.5], [4.67, 10.5, 29.96], [3.36, 6.0, 31.64], [1.68, 8.22, 31.28], [2.94, 10.52, 32.02], [2.27, 10.89, 43.49], [3.73, 1.53, 43.49], [4.45, 11.77, 42.8], [1.55, 2.41, 42.81], [0.82, 0.02, 42.38], [5.18, 9.38, 42.39], [2.21, 9.53, 40.59], [3.79, 0.17, 40.59], [4.51, 2.54, 39.95], [1.49, 11.9, 39.95], [0.81, 1.77, 39.3], [5.19, 11.13, 39.3], [2.19, 11.14, 37.66], [3.8, 1.79, 37.64], [4.49, 11.9, 37.01], [1.51, 2.54, 36.98], [0.81, 0.17, 36.36], [5.18, 9.53, 36.36], [2.2, 9.48, 34.62], [3.84, 0.11, 34.68], [4.51, 2.51, 34.04], [1.52, 11.85, 34.1], [0.82, 1.66, 33.49], [5.25, 11.03, 33.43], [2.27, 4.65, 43.49], [3.73, 7.77, 43.49], [4.45, 5.53, 42.8], [1.55, 8.65, 42.81], [0.82, 6.26, 42.38], [5.18, 3.14, 42.39], [2.21, 3.29, 40.59], [3.79, 6.41, 40.59], [4.51, 8.78, 39.95], [1.49, 5.66, 39.95], [0.81, 8.01, 39.3], [5.19, 4.89, 39.3], [2.19, 4.9, 37.64], [3.8, 8.01, 37.65], [4.48, 5.65, 36.97], [1.5, 8.77, 36.99], [0.8, 6.4, 36.35], [5.18, 3.27, 36.29], [2.2, 3.29, 34.61], [3.78, 6.36, 34.56], [4.49, 8.74, 34.07], [1.47, 5.61, 34.04], [0.72, 7.88, 33.49], [5.17, 4.85, 33.22]], "relaxed_positions_A": [[4.58, 3.97, 6.91], [5.63, 5.73, 7.99], [1.62, 1.6, 7.73], [2.99, 3.38, 8.58], [1.63, 5.36, 9.21], [0.16, 1.22, 9.88], [4.27, 2.93, 10.6], [5.98, 4.85, 11.22], [1.5, 0.62, 12.08], [2.99, 2.45, 12.57], [1.68, 4.37, 13.23], [5.98, 0.05, 13.88], [4.49, 1.88, 14.38], [5.98, 3.88, 15.2], [4.3, 5.8, 15.85], [2.99, 1.48, 16.51], [1.5, 3.49, 17.33], [2.99, 5.32, 17.82], [4.67, 0.99, 18.48], [5.98, 2.91, 19.13], [4.49, 4.74, 19.63], [2.99, 0.51, 20.44], [1.31, 2.43, 21.1], [2.99, 4.34, 21.76], [4.49, 0.11, 22.58], [5.98, 1.94, 23.07], [4.67, 3.86, 23.73], [5.98, 5.78, 24.38], [1.5, 1.37, 24.88], [2.99, 3.37, 25.69], [1.31, 5.29, 26.35], [0.08, 0.88, 27.04], [4.55, 2.91, 27.79], [0.04, 4.77, 28.33], [1.66, 0.35, 29.04], [3.08, 2.29, 29.61], [1.68, 4.24, 30.08], [0.53, 12.25, 31.39], [3.91, 1.38, 31.65], [-0.0, 2.8, 31.28], [1.59, 10.21, 6.91], [2.64, 11.97, 7.99], [4.61, 7.84, 7.73], [0.0, 9.62, 8.58], [4.63, 11.6, 9.21], [3.15, 7.46, 9.88], [1.28, 9.18, 10.6], [2.99, 11.09, 11.22], [4.49, 6.86, 12.08], [5.98, 8.69, 12.57], [4.67, 10.61, 13.23], [2.99, 6.29, 13.88], [1.5, 8.12, 14.38], [2.99, 10.12, 15.2], [1.31, 12.04, 15.85], [5.98, 7.72, 16.51], [4.49, 9.73, 17.33], [5.98, 11.56, 17.82], [1.68, 7.23, 18.48], [2.99, 9.15, 19.13], [1.5, 10.98, 19.63], [5.98, 6.75, 20.44], [4.3, 8.67, 21.1], [5.98, 10.59, 21.76], [1.5, 6.35, 22.58], [2.99, 8.18, 23.07], [1.68, 10.1, 23.73], [2.99, 12.02, 24.38], [4.49, 7.61, 24.88], [5.98, 9.62, 25.69], [4.3, 11.53, 26.35], [3.18, 7.05, 27.1], [1.56, 9.07, 27.72], [2.99, 10.94, 28.28], [4.66, 6.57, 29.2], [0.03, 8.55, 29.52], [4.67, 10.5, 29.96], [3.33, 5.92, 31.62], [1.68, 8.21, 31.29], [2.94, 10.54, 32.02], [2.26, 10.91, 43.51], [3.72, 1.55, 43.51], [4.44, 11.79, 42.82], [1.54, 2.42, 42.83], [0.81, 0.04, 42.4], [5.17, 9.4, 42.41], [2.2, 9.54, 40.61], [3.78, 0.18, 40.61], [4.5, 2.55, 39.97], [1.48, 11.91, 39.97], [0.8, 1.79, 39.31], [5.18, 11.15, 39.31], [2.19, 11.17, 37.67], [3.8, 1.82, 37.66], [4.48, 11.94, 37.04], [1.51, 2.58, 37.0], [0.81, 0.21, 36.38], [5.18, 9.58, 36.37], [2.19, 9.46, 34.67], [3.87, 0.12, 34.7], [4.53, 2.52, 34.05], [1.54, 11.83, 34.14], [0.84, 1.65, 33.54], [5.27, 11.01, 33.47], [2.26, 4.67, 43.51], [3.72, 7.79, 43.51], [4.44, 5.55, 42.82], [1.54, 8.66, 42.83], [0.81, 6.28, 42.4], [5.17, 3.16, 42.41], [2.2, 3.3, 40.61], [3.78, 6.42, 40.61], [4.5, 8.79, 39.97], [1.48, 5.67, 39.97], [0.8, 8.03, 39.31], [5.18, 4.91, 39.31], [2.17, 4.93, 37.66], [3.81, 8.04, 37.65], [4.47, 5.67, 36.99], [1.5, 8.78, 37.01], [0.79, 6.42, 36.36], [5.17, 3.3, 36.32], [2.22, 3.29, 34.65], [3.8, 6.34, 34.62], [4.48, 8.73, 34.09], [1.48, 5.6, 34.05], [0.73, 7.87, 33.5], [5.16, 4.86, 33.23]], "largest_force_eV_per_A": 0.011}, "notes_on_the_results": {"warnings": ["The joined cell has rearranged, moving an atom of Ag in AgGaSe₂ by 1.4 Å, and another search could end elsewhere."]}, "run_times": ["structure search with the learned potential PET-MAD and D3 (128 atoms): 165 s on 16 vCPUs (AMD EPYC).", "r²SCAN+rVV10 potentials and edges of a bulk crystal in our DFT code (8 atoms): 7 s on 16 vCPUs (Intel Xeon).", "HSE06 band edges of a bulk crystal in our DFT code (8 atoms): 15 s on 16 vCPUs (AMD EPYC).", "r²SCAN+rVV10 relaxation of a slab in our DFT code, 5 runs (48 to 128 atoms): 75 to 952 s each on 16 vCPUs (AMD EPYC, Intel Xeon).", "r²SCAN+rVV10 single point of a slab in our DFT code, 2 runs (128 atoms): 226 to 255 s each on 60 vCPUs (Intel Xeon).", "r²SCAN+rVV10 single point of a slab in our DFT code, 3 runs (48 to 80 atoms): 89 to 422 s each on 16 vCPUs (AMD EPYC, Intel Xeon)."]}